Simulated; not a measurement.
{"material": "Fm-3m YN(100) on P4₂/mnm TiO₂(100)", "family": "junctions of semiconductors and insulators", "design": {"substrate": "TiO2", "film": "YN", "fit": 1}, "method": "One abrupt interface between two stoichiometric slabs in vacuum, at 0 K, with the film strained to the substrate. Indices are on the axes of each space group's standard setting. Each crystal was relaxed beforehand in r²SCAN+rVV10 in VASP. The learned potential PET-MAD ranked its faces and endings, and with D3 chose the arrangement, and but for magnetic metals and some other magnets set the film's thinning and inner displacements and each slab's far face, which DFT holds as they are. r²SCAN+rVV10 in our DFT code (PAW, 480 eV, dipole correction) relaxed up to 6 Å on each side of the interface, and the same atoms of each slab alone, for up to three pairs of endings. The values are those of the pair with the highest work of separation less the cost of its two cuts, which is the potential's less what the bare slabs gain in DFT. Band edges are those of the unstrained bulk crystals in HSE06, plus any spin–orbit shift from r²SCAN in VASP, lined up by the atoms' potentials in each slab's middle, and followed to the interface along any field there.", "check_against_measurements": {"summary": "The valence offsets were compared with published measurements on 103 pairs, whatever face was measured, and the conduction offsets on 40, many of them derived from measured gaps. They were 0.91 and 0.93 eV off (root mean square). Half of the valence offsets were within 0.38 eV, but 19 missed by over 1 eV, and the worst by 3.9 eV. Sorted afterwards, those with a face that is said to be made neutral by a partly filled plane, or with a warning of a field, did no better than predicting no change, and those with a gap of over 6 eV were about 1.2 eV off. The work and the dipole are unchecked. About a fifth of the library was added after this comparison: most of its magnets, ordered alloys and semimetals, every crystal of over 24 atoms, and those with Pr, Nd or a noble gas.", "properties": {"valence offset": {"bar": "missed, with a mean error in a change of 0.92 eV, against a bar of 0.35 and 1.76 for predicting no change", "least_change_taken_as_resolved": "0.95 eV"}, "conduction offset": {"bar": "missed, with a mean error in a change of 0.70 eV, against a bar of 0.35 and 1.42 for predicting no change", "least_change_taken_as_resolved": "0.95 eV"}}}, "known_limit": "Our DFT code often warns that a k-mesh, which is shifted off Γ, lacks the crystal's symmetry. For 107 bulk crystals with that warning, the HSE06 gaps were within 0.1 eV of VASP's. Its effect on the slabs is untested.", "warnings": ["Nothing tests how far the two crystals would react in time, or whether this interface could be grown. Other faces, endings or oxygen contents can give very different values."], "caution": "Some of these results are doubtful; see the notes after them.", "substrate": {"formula": "TiO2", "space_group": "P4_2/mnm", "lattice_lengths_A": [4.587, 4.587, 2.957], "face": "(100)", "cells_in_the_ending": 1, "outer_planes_before_relaxing": "O, Ti at 0.9 Å, O at 1.8 Å, O at 2.3 Å", "on_the_relaxed_bare_face": "each element's outermost atom lies at a depth of 0.0 Å for O and 1.0 Å for Ti", "hse06_gap_eV": 3.37, "r2scan_rvv10_gap_without_spin_orbit_coupling_eV": 2.21, "spin_orbit_coupling_included": false, "bare_ionisation_energy_eV": 8.38, "bare_electron_affinity_eV": 5.0}, "film": {"formula": "YN", "space_group": "Fm-3m", "lattice_lengths_A": [4.887, 4.887, 4.887], "face": "(100)", "cells_in_the_ending": 1, "outer_planes_before_relaxing": "YN, YN at 2.4 Å", "on_the_relaxed_bare_face": "each element's outermost atom lies at a depth of 0.0 Å for Y and 0.1 Å for N", "note": "The lattice lengths are the unstrained crystal's, and the bare levels the strained film's.", "hse06_gap_eV": 1.06, "r2scan_rvv10_gap_without_spin_orbit_coupling_eV": 0.55, "spin_orbit_coupling_included": true, "bare_ionisation_energy_eV": 3.55, "bare_electron_affinity_eV": 2.48}, "fit": "6 cells of YN(100) on 5 of TiO₂(100), with [01-3] along [012], in 67.8 Å² and 240 atoms; the film is strained by −1.0% and −4.3% in the plane and +1.3% along its normal", "values": {"valence_offset_eV": 2.87, "conduction_offset_eV": 0.56, "work_of_separation_J_per_m2": 0.75, "shortest_distance_across_A": 2.36, "interface_dipole_eV": -1.96, "alignment": "staggered (type II), with the lower conduction edge in TiO₂ and the higher valence edge in YN"}, "standard_errors": {"valence_offset_eV": 0.2, "conduction_offset_eV": 0.2, "interface_dipole_eV": 0.2}, "definitions": {"valence_offset_eV": "The film's valence edge less the substrate's.", "conduction_offset_eV": "The film's conduction edge less the substrate's.", "work_of_separation_J_per_m2": "The energy to part the interface into two relaxed slabs, with the film still strained.", "shortest_distance_across_A": "The shortest distance between an atom of the substrate and one of the film.", "interface_dipole_eV": "How far joining raises the film's levels against the substrate's, from where a common vacuum level puts them.", "standard_errors": "Rough allowances for tied endings, a field in a slab, charge in r²SCAN's bands or a semimetal's gap on the k-mesh. They aren't statistical, and leave out the method's own error."}, "search": ["the learned potential PET-MAD, with D3's dispersion, relaxed 32 placings, and has a work of separation of 1.25 J/m² for this one", "TiO₂ ends, before relaxing and in one cell of its face, in O, Ti at 0.9 Å, O at 1.8 Å, O at 2.3 Å", "YN ends, before relaxing and in one cell of its face, in YN, YN at 2.4 Å"], "other_endings": [], "bonding": "shortest distance across 2.36 Å (Y–O, the film's atom first); contacts within 1.17 times their covalent radii and 0.7 Å of both atoms' shortest: Y–O 7.4 per nm² at 2.36–2.70 Å, Y–Ti 1.5 per nm² at 3.76 Å", "structure": {"cell_A": [[-5.915, 4.587, 0.0], [-2.957, -9.175, 0.0], [0.0, 0.0, 56.0]], "symbols": "O Ti O O Ti O O Ti O O Ti O O Ti O O Ti O O Ti O O Ti O O Ti O O Ti O O Ti O O Ti O O Ti O O Ti O O Ti O O Ti O O Ti O O Ti O O Ti O O Ti O O Ti O O Ti O O Ti O O Ti O O Ti O O Ti O O Ti O O Ti O O Ti O O Ti O O Ti O O Ti O O Ti O O Ti O O Ti O O Ti O O Ti O O Ti O O Ti O O Ti O Y N Y N Y N Y N Y N Y N Y N Y N Y N Y N Y N Y N Y N Y N Y N Y N Y N Y N Y N Y N Y N Y N Y N Y N Y N Y N Y N Y N Y N Y N Y N Y N Y N Y N Y N Y N Y N Y N Y N Y N Y N Y N Y N Y N Y N Y N Y N Y N Y N Y N Y N Y N Y N Y N Y N Y N Y N Y N Y N Y N", "substrate_atoms": 120, "positions_from_the_learned_potential_A": [[-5.92, -2.87, 6.66], [-4.44, -2.38, 7.63], [-5.91, -1.17, 8.41], [-4.44, -3.58, 9.0], [-5.92, -4.62, 9.87], [-4.44, -0.85, 10.77], [-5.91, -3.14, 11.28], [-4.44, -2.29, 12.19], [-5.91, -1.4, 13.09], [-4.44, -3.69, 13.58], [-5.91, -4.59, 14.48], [-4.44, -0.9, 15.38], [-5.91, -3.19, 15.88], [-4.44, -2.29, 16.77], [-5.91, -1.4, 17.67], [-4.44, -3.69, 18.17], [-5.91, -4.59, 19.07], [-4.43, -0.84, 20.02], [-5.92, -3.15, 20.52], [-4.41, -2.29, 21.34], [-5.9, -1.29, 22.3], [-4.41, -3.48, 22.81], [-5.9, -4.57, 23.48], [-4.43, -0.53, 24.7], [-5.92, 1.71, 6.66], [-4.44, 2.21, 7.63], [-5.91, 3.41, 8.41], [-4.44, 1.0, 9.0], [-5.92, -0.03, 9.87], [-7.39, -5.44, 10.77], [-5.91, 1.45, 11.28], [-4.44, 2.29, 12.19], [-5.91, 3.19, 13.09], [-4.44, 0.9, 13.58], [-5.91, 0.0, 14.48], [-7.39, -5.49, 15.38], [-5.91, 1.4, 15.88], [-4.44, 2.29, 16.77], [-5.91, 3.19, 17.67], [-4.44, 0.9, 18.17], [-5.91, 0.0, 19.07], [-7.41, -5.43, 20.03], [-5.93, 1.43, 20.56], [-4.45, 2.29, 21.37], [-5.92, 3.28, 22.39], [-4.42, 1.1, 22.89], [-5.96, -0.12, 23.66], [-7.3, -5.14, 24.65], [-2.96, -2.87, 6.66], [-1.48, -2.38, 7.63], [-2.95, -1.17, 8.41], [-1.48, -3.58, 9.0], [-2.97, -4.62, 9.87], [-1.48, -0.85, 10.77], [-2.96, -3.14, 11.28], [-1.48, -2.29, 12.19], [-2.96, -1.4, 13.09], [-1.48, -3.69, 13.58], [-2.96, -4.59, 14.48], [-1.48, -0.9, 15.38], [-2.96, -3.19, 15.88], [-1.48, -2.29, 16.77], [-2.96, -1.4, 17.67], [-1.48, -3.69, 18.17], [-2.96, -4.59, 19.07], [-1.48, -0.84, 20.06], [-2.92, -3.14, 20.53], [-1.47, -2.27, 21.41], [-2.94, -1.29, 22.37], [-1.49, -3.51, 22.99], [-2.97, -4.7, 23.6], [-1.43, -0.13, 24.8], [-2.96, 1.71, 6.66], [-4.44, -6.96, 7.63], [-5.91, -5.76, 8.41], [-1.48, 1.0, 9.0], [-2.97, -0.03, 9.87], [-4.44, -5.44, 10.77], [-2.96, 1.45, 11.28], [-4.44, -6.88, 12.19], [-5.91, -5.98, 13.09], [-1.48, 0.9, 13.58], [-2.96, 0.0, 14.48], [-4.44, -5.49, 15.38], [-2.96, 1.4, 15.88], [-4.44, -6.88, 16.77], [-5.91, -5.98, 17.67], [-1.48, 0.9, 18.17], [-2.96, 0.0, 19.07], [-4.43, -5.42, 20.0], [-3.0, 1.45, 20.48], [-4.45, -6.92, 21.3], [-5.9, -5.88, 22.25], [-1.48, 1.07, 22.73], [-2.96, 0.04, 23.59], [-4.51, -5.0, 24.69], [-2.96, -7.46, 6.66], [-7.4, -2.38, 7.63], [-2.95, -5.76, 8.41], [-7.39, -3.58, 9.0], [-5.92, 4.55, 9.87], [-7.39, -0.85, 10.77], [-2.96, -7.72, 11.28], [-7.39, -2.29, 12.19], [-2.96, -5.98, 13.09], [-7.39, -3.69, 13.58], [0.0, 0.0, 14.48], [-7.39, -0.9, 15.38], [-2.96, -7.78, 15.88], [-7.39, -2.29, 16.77], [-2.96, -5.98, 17.67], [-7.39, -3.69, 18.17], [0.0, 0.0, 19.07], [-7.39, -0.84, 20.03], [-2.93, -7.72, 20.47], [-7.39, -2.27, 21.32], [-2.99, -5.89, 22.27], [-7.42, -3.44, 22.88], [-8.81, -4.59, 23.66], [-7.45, -0.81, 24.63], [-6.63, 0.29, 49.34], [-2.93, -3.53, 49.29], [-4.41, -0.47, 46.92], [-6.63, 0.29, 46.93], [-6.63, 0.29, 44.44], [-7.36, -2.0, 44.44], [-2.93, -3.53, 41.96], [-6.63, 0.29, 41.96], [-6.63, 0.29, 39.49], [-5.89, 2.59, 39.49], [-4.41, -0.47, 37.01], [-6.63, 0.29, 37.01], [-6.63, 0.29, 34.54], [-7.36, -2.0, 34.54], [-4.41, -0.47, 32.06], [-6.63, 0.29, 32.06], [-6.61, 0.28, 29.56], [-5.88, 2.6, 29.58], [-4.4, -0.48, 27.03], [-6.6, 0.35, 27.26], [-8.1, -4.3, 49.34], [-1.45, 1.06, 49.29], [-5.89, -5.06, 46.92], [-8.11, -4.29, 46.93], [-8.1, -4.29, 44.44], [-5.89, 2.59, 44.44], [-1.45, 1.06, 41.96], [-8.1, -4.29, 41.96], [-8.1, -4.29, 39.49], [-7.36, -2.0, 39.49], [-5.89, -5.06, 37.01], [-8.1, -4.29, 37.01], [-8.1, -4.29, 34.54], [-5.89, 2.59, 34.54], [-5.89, -5.06, 32.06], [-8.1, -4.29, 32.06], [-8.08, -4.28, 29.54], [-7.36, -1.98, 29.64], [-5.88, -5.08, 26.83], [-8.1, -4.24, 27.26], [-3.67, -5.83, 49.34], [-5.89, -5.06, 49.29], [-7.36, -2.0, 46.92], [-3.67, -5.82, 46.93], [-3.67, -5.82, 44.44], [-1.45, 1.06, 44.44], [-5.89, -5.06, 41.96], [-3.67, -5.82, 41.96], [-3.67, -5.82, 39.49], [-2.93, -3.53, 39.49], [-7.36, -2.0, 37.01], [-3.67, -5.82, 37.01], [-3.67, -5.82, 34.54], [-1.45, 1.06, 34.54], [-7.36, -2.0, 32.06], [-3.67, -5.82, 32.06], [-3.68, -5.84, 29.56], [-2.94, -3.54, 29.59], [-7.38, -1.96, 26.97], [-3.66, -5.87, 27.29], [-5.15, -2.77, 49.34], [-7.37, -2.0, 49.29], [-2.93, -3.53, 46.92], [-5.15, -2.76, 46.93], [-5.15, -2.76, 44.44], [-5.89, -5.06, 44.44], [-7.36, -2.0, 41.96], [-5.15, -2.76, 41.96], [-5.15, -2.76, 39.49], [-4.41, -0.47, 39.49], [-2.93, -3.53, 37.01], [-5.15, -2.76, 37.01], [-5.15, -2.76, 34.54], [-5.89, -5.06, 34.54], [-2.93, -3.53, 32.06], [-5.15, -2.76, 32.06], [-5.17, -2.78, 29.53], [-4.41, -0.47, 29.64], [-2.94, -3.54, 27.17], [-5.18, -2.78, 27.2], [-2.19, -1.24, 49.34], [-4.41, -0.47, 49.29], [-5.89, 2.59, 46.92], [-2.19, -1.24, 46.93], [-2.19, -1.23, 44.44], [-2.93, -3.53, 44.44], [-4.41, -0.47, 41.96], [-2.19, -1.23, 41.96], [-2.19, -1.23, 39.49], [-1.45, 1.06, 39.49], [-5.89, 2.59, 37.01], [-2.19, -1.23, 37.01], [-2.19, -1.23, 34.54], [-2.93, -3.53, 34.54], [-5.89, 2.59, 32.06], [-2.19, -1.23, 32.06], [-2.2, -1.23, 29.59], [-1.45, 1.05, 29.63], [-5.89, 2.61, 27.13], [-2.21, -1.3, 27.32], [-3.67, 1.82, 49.34], [-5.89, 2.58, 49.29], [-1.45, 1.06, 46.92], [-3.67, 1.82, 46.93], [-3.67, 1.82, 44.44], [-4.41, -0.47, 44.44], [-5.89, 2.59, 41.96], [-3.67, 1.82, 41.96], [-3.67, 1.82, 39.49], [-5.89, -5.06, 39.49], [-1.45, 1.06, 37.01], [-3.67, 1.82, 37.01], [-3.67, 1.82, 34.54], [-4.41, -0.47, 34.54], [-1.45, 1.06, 32.06], [-3.67, 1.82, 32.06], [-3.65, 1.84, 29.53], [-5.89, -5.06, 29.68], [-1.44, 1.02, 27.04], [-3.65, 1.83, 27.19]], "relaxed_positions_A": [[-5.92, -2.87, 6.66], [-4.44, -2.38, 7.63], [-5.91, -1.17, 8.41], [-4.44, -3.58, 9.0], [-5.92, -4.62, 9.87], [-4.44, -0.85, 10.77], [-5.91, -3.14, 11.28], [-4.44, -2.29, 12.19], [-5.91, -1.4, 13.09], [-4.44, -3.69, 13.58], [-5.91, -4.59, 14.48], [-4.44, -0.9, 15.38], [-5.91, -3.19, 15.88], [-4.44, -2.29, 16.77], [-5.91, -1.4, 17.67], [-4.44, -3.69, 18.17], [-5.91, -4.59, 19.07], [-4.43, -0.87, 19.99], [-5.92, -3.17, 20.51], [-4.41, -2.29, 21.36], [-5.9, -1.28, 22.29], [-4.42, -3.51, 22.79], [-5.91, -4.61, 23.52], [-4.42, -0.57, 24.68], [-5.92, 1.71, 6.66], [-4.44, 2.21, 7.63], [-5.91, 3.41, 8.41], [-4.44, 1.0, 9.0], [-5.92, -0.03, 9.87], [-7.39, -5.44, 10.77], [-5.91, 1.45, 11.28], [-4.44, 2.29, 12.19], [-5.91, 3.19, 13.09], [-4.44, 0.9, 13.58], [-5.91, 0.0, 14.48], [-7.39, -5.49, 15.38], [-5.91, 1.4, 15.88], [-4.44, 2.29, 16.77], [-5.91, 3.19, 17.67], [-4.44, 0.9, 18.17], [-5.91, 0.0, 19.07], [-7.41, -5.46, 20.0], [-5.93, 1.4, 20.54], [-4.46, 2.28, 21.38], [-5.92, 3.28, 22.35], [-4.42, 1.09, 22.88], [-5.97, -0.12, 23.68], [-7.31, -5.2, 24.62], [-2.96, -2.87, 6.66], [-1.48, -2.38, 7.63], [-2.95, -1.17, 8.41], [-1.48, -3.58, 9.0], [-2.97, -4.62, 9.87], [-1.48, -0.85, 10.77], [-2.96, -3.14, 11.28], [-1.48, -2.29, 12.19], [-2.96, -1.4, 13.09], [-1.48, -3.69, 13.58], [-2.96, -4.59, 14.48], [-1.48, -0.9, 15.38], [-2.96, -3.19, 15.88], [-1.48, -2.29, 16.77], [-2.96, -1.4, 17.67], [-1.48, -3.69, 18.17], [-2.96, -4.59, 19.07], [-1.48, -0.87, 20.02], [-2.93, -3.17, 20.52], [-1.48, -2.28, 21.41], [-2.94, -1.29, 22.35], [-1.49, -3.52, 22.98], [-2.97, -4.69, 23.58], [-1.42, -0.19, 24.78], [-2.96, 1.71, 6.66], [-4.44, -6.96, 7.63], [-5.91, -5.76, 8.41], [-1.48, 1.0, 9.0], [-2.97, -0.03, 9.87], [-4.44, -5.44, 10.77], [-2.96, 1.45, 11.28], [-4.44, -6.88, 12.19], [-5.91, -5.98, 13.09], [-1.48, 0.9, 13.58], [-2.96, 0.0, 14.48], [-4.44, -5.49, 15.38], [-2.96, 1.4, 15.88], [-4.44, -6.88, 16.77], [-5.91, -5.98, 17.67], [-1.48, 0.9, 18.17], [-2.96, 0.0, 19.07], [-4.44, -5.46, 19.96], [-2.99, 1.42, 20.48], [-4.45, -6.92, 21.31], [-5.9, -5.89, 22.24], [-1.48, 1.06, 22.74], [-2.96, 0.03, 23.6], [-4.49, -5.02, 24.68], [-2.96, -7.46, 6.66], [-7.4, -2.38, 7.63], [-2.95, -5.76, 8.41], [-7.39, -3.58, 9.0], [-5.92, 4.55, 9.87], [-7.39, -0.85, 10.77], [-2.96, -7.72, 11.28], [-7.39, -2.29, 12.19], [-2.96, -5.98, 13.09], [-7.39, -3.69, 13.58], [0.0, 0.0, 14.48], [-7.39, -0.9, 15.38], [-2.96, -7.78, 15.88], [-7.39, -2.29, 16.77], [-2.96, -5.98, 17.67], [-7.39, -3.69, 18.17], [0.0, 0.0, 19.07], [-7.39, -0.87, 19.99], [-2.93, -7.75, 20.47], [-7.38, -2.28, 21.33], [-2.99, -5.89, 22.24], [-7.4, -3.45, 22.88], [-8.82, -4.59, 23.64], [-7.46, -0.81, 24.6], [-6.63, 0.27, 49.33], [-2.93, -3.55, 49.28], [-4.41, -0.49, 46.91], [-6.63, 0.27, 46.92], [-6.63, 0.27, 44.43], [-7.37, -2.02, 44.43], [-2.93, -3.55, 41.95], [-6.63, 0.27, 41.95], [-6.63, 0.27, 39.48], [-5.89, 2.57, 39.48], [-4.41, -0.49, 37.0], [-6.63, 0.27, 37.0], [-6.63, 0.27, 34.53], [-7.37, -2.02, 34.53], [-4.41, -0.49, 32.05], [-6.63, 0.27, 32.05], [-6.61, 0.27, 29.56], [-5.87, 2.58, 29.55], [-4.4, -0.5, 27.04], [-6.6, 0.34, 27.22], [-8.11, -4.32, 49.33], [-1.45, 1.03, 49.28], [-5.89, -5.08, 46.91], [-8.11, -4.32, 46.92], [-8.11, -4.31, 44.43], [-5.89, 2.57, 44.43], [-1.45, 1.04, 41.95], [-8.11, -4.31, 41.95], [-8.11, -4.31, 39.48], [-7.37, -2.02, 39.48], [-5.89, -5.08, 37.0], [-8.11, -4.31, 37.0], [-8.11, -4.31, 34.53], [-5.89, 2.57, 34.53], [-5.89, -5.08, 32.05], [-8.11, -4.31, 32.05], [-8.09, -4.31, 29.54], [-7.36, -2.0, 29.58], [-5.88, -5.1, 26.9], [-8.1, -4.26, 27.23], [-3.67, -5.85, 49.33], [-5.89, -5.08, 49.28], [-7.37, -2.02, 46.91], [-3.67, -5.85, 46.92], [-3.67, -5.84, 44.43], [-1.45, 1.04, 44.43], [-5.89, -5.08, 41.95], [-3.67, -5.84, 41.95], [-3.67, -5.84, 39.48], [-2.93, -3.55, 39.48], [-7.37, -2.02, 37.0], [-3.67, -5.84, 37.0], [-3.67, -5.84, 34.53], [-1.45, 1.04, 34.53], [-7.37, -2.02, 32.05], [-3.67, -5.84, 32.05], [-3.68, -5.85, 29.56], [-2.94, -3.56, 29.56], [-7.38, -1.99, 27.01], [-3.66, -5.89, 27.27], [-5.15, -2.79, 49.33], [-7.37, -2.02, 49.28], [-2.93, -3.55, 46.91], [-5.15, -2.79, 46.92], [-5.15, -2.79, 44.43], [-5.89, -5.08, 44.43], [-7.37, -2.02, 41.95], [-5.15, -2.79, 41.95], [-5.15, -2.79, 39.48], [-4.41, -0.49, 39.48], [-2.93, -3.55, 37.0], [-5.15, -2.79, 37.0], [-5.15, -2.79, 34.53], [-5.89, -5.08, 34.53], [-2.93, -3.55, 32.05], [-5.15, -2.79, 32.05], [-5.17, -2.79, 29.54], [-4.41, -0.49, 29.6], [-2.94, -3.55, 27.16], [-5.17, -2.8, 27.18], [-2.19, -1.26, 49.33], [-4.41, -0.5, 49.28], [-5.89, 2.57, 46.91], [-2.19, -1.26, 46.92], [-2.19, -1.26, 44.43], [-2.93, -3.55, 44.43], [-4.41, -0.49, 41.95], [-2.19, -1.26, 41.95], [-2.19, -1.26, 39.48], [-1.45, 1.04, 39.48], [-5.89, 2.57, 37.0], [-2.19, -1.26, 37.0], [-2.19, -1.26, 34.53], [-2.93, -3.55, 34.53], [-5.89, 2.57, 32.05], [-2.19, -1.26, 32.05], [-2.2, -1.25, 29.58], [-1.46, 1.02, 29.59], [-5.89, 2.59, 27.09], [-2.22, -1.32, 27.29], [-3.67, 1.8, 49.33], [-5.89, 2.56, 49.28], [-1.45, 1.04, 46.91], [-3.67, 1.8, 46.92], [-3.67, 1.8, 44.43], [-4.41, -0.49, 44.43], [-5.89, 2.57, 41.95], [-3.67, 1.8, 41.95], [-3.67, 1.8, 39.48], [-5.89, -5.08, 39.48], [-1.45, 1.04, 37.0], [-3.67, 1.8, 37.0], [-3.67, 1.8, 34.53], [-4.41, -0.49, 34.53], [-1.45, 1.04, 32.05], [-3.67, 1.8, 32.05], [-3.66, 1.81, 29.54], [-5.89, -5.08, 29.61], [-1.44, 1.01, 27.06], [-3.66, 1.8, 27.17]], "largest_force_eV_per_A": 0.057}, "notes_on_the_results": {"warnings": ["The slab of TiO₂ carries a field, by which its levels are put 0.18 eV lower at the interface than in its middle. The values are less sure for that.", "The slab of YN carries a field, by which its levels are put 0.19 eV higher at the interface than in its middle. The values are less sure for that.", "In r²SCAN's narrower gaps the two crystals' bands overlap, so charge that passes between them may make the offsets too small."]}, "run_times": ["structure search with the learned potential PET-MAD and D3 (240 atoms): 363 s on 16 vCPUs (AMD EPYC).", "r²SCAN+rVV10 potentials and edges of a bulk crystal in our DFT code, 2 runs (2 to 6 atoms): 4 s each on 16 vCPUs (AMD EPYC).", "HSE06 band edges of a bulk crystal in our DFT code, 2 runs (2 to 6 atoms): 5 to 6 s each on 16 vCPUs (AMD EPYC).", "r²SCAN+rVV10 relaxation of a slab in our DFT code, 3 runs (120 to 240 atoms): 41 to 1,274 s each on 16 vCPUs (AMD EPYC, Intel Xeon).", "r²SCAN+rVV10 single point of a slab in our DFT code (240 atoms): 344 s on 60 vCPUs (Intel Xeon).", "r²SCAN+rVV10 single point of a slab in our DFT code, 2 runs (120 atoms): 103 to 114 s each on 16 vCPUs (AMD EPYC, Intel Xeon)."]}